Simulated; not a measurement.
{"subject": "Diffusion of H as an interstitial along the coincidence interface of tetragonal MoSi2(110) with Ru(0001)", "series": ["Interstitials diffusing along the coincidence interface of tetragonal MoSi2(110) with Ru(0001), in which the moving element changes", "Diffusion of H as an interstitial along interfaces of MoSi2 (C11b), in which the liner or cap changes"], "method": "Plane-wave PAW r²SCAN, at a cutoff of 510 eV, with no spin–orbit coupling, zero-point energy, tunnelling or entropy. The periodic cell has 202 sites and one defect, 11.9 Å from its images. Its size is fixed, as are the atoms at its second interface, 13.5 Å away through the MoSi2 and 8.6 Å on the other side. The perfect crystal's cell has 81 sites, and meshes that are about as dense. The perfect crystal's lowest form was also relaxed in r²SCAN in a cell of 432 sites. That changes its lowest energy by -0.05 eV in r²SCAN, -0.05 eV in PBEsol and -0.05 eV in RPBE, and the segregation energies count from there. The perfect crystal's barriers are still the smaller cell's. A learned potential proposed the defect's forms and the hops between them, some of several atoms at once, from 4.5 Å into the MoSi2, where heights are negative, to 1.0 Å beyond the interface. The guest wasn't tried on the sites of the Ru or inside that, where it may lie lower. An optimiser of ours then relaxed on r²SCAN's forces the forms that might be lowest, and the forms and saddles of the lowest routes, aiming at 0.03 eV/Å, on 4 k-points and with a Gaussian smearing of 0.25 eV. Those runs had no spin. Hops in which atoms pass from site to site in a ring round the cell, or that take an antisite about half its width from the rest of the defect, were left out. Each relaxed hop was traced from end to end, in steps that move no atom by more than about 0.7 Å, so a short one may have no points but its ends and its top. No frequencies were calculated. Each energy is a single point on 21 k-points, with a search for lower electronic states, extrapolated from a smearing of 0.15 eV. There the program solves a few k-points and interpolates to the rest, and the search's trials take a coarser mesh. The other methods are such single points on r²SCAN's deciding structures, on 21 k-points, scaled to their own volume of MoSi2: PBEsol (480 eV, lengths × 0.9978) and RPBE (480 eV, lengths × 1.0101). Lengths, charges and moments are r²SCAN's. A route is a chain of hops that carries H on without end, at least partly along the named direction, and its migration barrier is its highest point over that defect's lowest form. Each migration barrier counts from the lowest state in its own cell, so where the interface binds the mover it can have a higher one than the crystal and still carry more.", "known_errors": "In random cases without a gap, a second search, twice as hard and on another potential, changed the easiest direction's value by 0.03 eV on average (2% of the mean value), and by over 0.1 eV in 4 of 32, and the other direction's by 0.02 eV on average (1% of the mean value), and by over 0.1 eV in 3 of 32. In tests, mostly of metals' grain boundaries, a new search in a cell of about twice the area changed the easiest direction's value by 0.15 eV on average (8% of the mean value), and by over 0.1 eV in 7 of 12, and the other direction's by 0.13 eV on average (6% of the mean value), and by over 0.1 eV in 3 of 11. One ordered boundary or interface at 0 K isn't a real one, which is more disordered and has many routes. In MoSi2 and WSi2 a defect's energy can converge slowly with the cell's size. So a weak binding's sign may differ at a lower coverage. ", "lab_check": "This sort missed its lab check, of activation energies along wires' interfaces. Differences between liners or caps were off by 0.39 eV, or 128% of their measured size. Real liners and caps are often amorphous, and ours are crystals.", "clean_interface": {"method": "r²SCAN", "surface_cells_of_wire_and_partner": [7, 19], "angle_between_their_shortest_lattice_vectors_deg": 4.2, "wire_strain_percent": 0, "partner_principal_strains_percent": [1.6, 1.3], "wire_thickness_A": 13.5, "partner_thickness_A": 8.6, "wire_atoms_in_a_full_layer": 21, "wire_atoms_added_at_the_interface": 0, "wires_outer_layers": [{"atoms": 21, "spacing_from_the_partners_first_layer_A": 2.22}], "pairs_across_the_interface": {"Mo-Ru": {"shortest_A": 2.49, "within_3.6_A": {"pairs_per_nm2": 21.8, "mean_A": 2.98}}, "Si-Ru": {"shortest_A": 2.32, "within_3.08_A": {"pairs_per_nm2": 26.6, "mean_A": 2.64}}}, "work_of_separation_J_m2": 4.24, "work_of_parting_one_layer_within_the_wire_J_m2": 3.73, "found_by": "learned potentials' searches over translations and the number of the wire's formula units, with the lowest forms relaxed in r²SCAN. The orientation and termination were chosen, and the interface was kept sharp."}, "in_the_perfect_crystal": [{"defect": "H as an interstitial", "searched": {"PET-MAD": {"starts": 34, "forms": 4, "paths": 106}, "r²SCAN": {"forms": 1, "paths": 2, "further_tops_looked_at": 9}}, "forms": [{"form": "A", "H": {"neighbours_A": {"Si": [1.8, 1.8], "Mo": [1.84, 1.84]}, "next_atom_beyond_those_A": 2.38, "Voronoi_volume_A3": 7.6, "Bader_charge_e": -0.62}, "over_the_lowest_form_eV": {"r²SCAN": 0.0}}], "main_hops": [{"hop": 1, "between_forms": ["A", "A"], "atoms_that_move_A": [["H", 3.2]], "H_at_the_top": {"neighbours_A": {"Si": [1.63, 1.63], "Mo": [1.71]}, "next_atom_beyond_those_A": 2.46, "Voronoi_volume_A3": 8.3, "Bader_charge_e": -0.8}, "top_over_its_two_ends_eV": {"r²SCAN": [0.36, 0.36]}, "top_over_the_lowest_form_eV": {"r²SCAN": 0.36}}], "lowest_route_in_any_direction": {"hops_in_a_repeat": 1, "repeat_A": 3.2, "highest_hop": 1, "migration_barrier_eV": {"r²SCAN": 0.36, "PBEsol": 0.42, "RPBE": 0.36}}}], "at_the_interface": [{"defect": "H as an interstitial", "searched": {"PET-MAD": {"starts": 224, "forms": 79, "paths": 389}, "r²SCAN": {"forms": 16, "paths": 13, "further_tops_looked_at": 13}}, "forms": [{"form": "A", "H": {"height_A": 0.47, "neighbours_A": {"Ru": [1.78, 1.79, 1.83], "Mo": [2.01]}, "next_atom_beyond_those_A": 2.36, "Voronoi_volume_A3": 8.6, "Bader_charge_e": -0.28}, "over_the_lowest_form_eV": {"r²SCAN": 0.0}}, {"form": "B", "H": {"height_A": 0.47, "neighbours_A": {"Ru": [1.78, 1.8, 1.81], "Mo": [1.96]}, "next_atom_beyond_those_A": 2.42, "Voronoi_volume_A3": 8.5, "Bader_charge_e": -0.29}, "over_the_lowest_form_eV": {"r²SCAN": 0.07}}, {"form": "C", "H": {"height_A": 0.46, "neighbours_A": {"Ru": [1.78, 1.79, 1.81], "Mo": [1.95]}, "next_atom_beyond_those_A": 2.42, "Voronoi_volume_A3": 8.4, "Bader_charge_e": -0.29}, "over_the_lowest_form_eV": {"r²SCAN": 0.07}}, {"form": "D", "H": {"height_A": 0.43, "neighbours_A": {"Ru": [1.78, 1.79, 1.81], "Si": [2.05], "Mo": [2.23]}, "next_atom_beyond_those_A": 2.67, "Voronoi_volume_A3": 8.2, "Bader_charge_e": -0.23}, "over_the_lowest_form_eV": {"r²SCAN": 0.11}}, {"form": "E", "H": {"height_A": 0.35, "neighbours_A": {"Ru": [1.77, 1.81, 1.87], "Si": [2.0], "Mo": [2.16]}, "next_atom_beyond_those_A": 2.62, "Voronoi_volume_A3": 8.2, "Bader_charge_e": -0.24}, "over_the_lowest_form_eV": {"r²SCAN": 0.14}}, {"form": "F", "H": {"height_A": 0.65, "neighbours_A": {"Ru": [1.74, 1.75, 1.77]}, "next_atom_beyond_those_A": 2.28, "Voronoi_volume_A3": 8.7, "Bader_charge_e": -0.24}, "over_the_lowest_form_eV": {"r²SCAN": 0.19}}, {"form": "G", "H": {"height_A": 0.58, "neighbours_A": {"Ru": [1.76, 1.77, 1.77], "Mo": [1.88]}, "next_atom_beyond_those_A": 2.66, "Voronoi_volume_A3": 8.3, "Bader_charge_e": -0.32}, "over_the_lowest_form_eV": {"r²SCAN": 0.2}}, {"form": "H", "H": {"height_A": 0.6, "neighbours_A": {"Ru": [1.75, 1.77, 1.77], "Mo": [1.88]}, "next_atom_beyond_those_A": 2.65, "Voronoi_volume_A3": 8.3, "Bader_charge_e": -0.32}, "over_the_lowest_form_eV": {"r²SCAN": 0.2}}, {"form": "I", "H": {"height_A": 0.46, "neighbours_A": {"Ru": [1.72, 1.81, 1.82]}, "next_atom_beyond_those_A": 2.09, "Voronoi_volume_A3": 8.3, "Bader_charge_e": -0.25}, "over_the_lowest_form_eV": {"r²SCAN": 0.27}}], "main_hops": [{"hop": 1, "between_forms": ["G", "C"], "atoms_that_move_A": [["H", 1.49]], "H_at_the_top": {"height_A": 0.51, "neighbours_A": {"Ru": [1.66, 1.67], "Mo": [1.78]}, "next_atom_beyond_those_A": 2.37, "Voronoi_volume_A3": 8.7, "Bader_charge_e": -0.31}, "top_over_its_two_ends_eV": {"r²SCAN": [0.26, 0.39]}, "top_over_the_lowest_form_eV": {"r²SCAN": 0.46}}, {"hop": 2, "between_forms": ["F", "D"], "atoms_that_move_A": [["H", 1.59]], "H_at_the_top": {"height_A": 0.39, "neighbours_A": {"Ru": [1.66, 1.67], "Si": [1.91]}, "next_atom_beyond_those_A": 2.28, "Voronoi_volume_A3": 8.5, "Bader_charge_e": -0.21}, "top_over_its_two_ends_eV": {"r²SCAN": [0.27, 0.35]}, "top_over_the_lowest_form_eV": {"r²SCAN": 0.46}}, {"hop": 3, "between_forms": ["H", "I"], "atoms_that_move_A": [["H", 1.57]], "H_at_the_top": {"height_A": 0.33, "neighbours_A": {"Ru": [1.67, 1.69], "Mo": [1.82]}, "next_atom_beyond_those_A": 2.43, "Voronoi_volume_A3": 8.3, "Bader_charge_e": -0.29}, "top_over_its_two_ends_eV": {"r²SCAN": [0.26, 0.19]}, "top_over_the_lowest_form_eV": {"r²SCAN": 0.47}}, {"hop": 4, "between_forms": ["E", "I"], "atoms_that_move_A": [["H", 1.63]], "H_at_the_top": {"height_A": 0.28, "neighbours_A": {"Ru": [1.66, 1.69], "Si": [1.94, 2.08]}, "next_atom_beyond_those_A": 2.41, "Voronoi_volume_A3": 8.2, "Bader_charge_e": -0.21}, "top_over_its_two_ends_eV": {"r²SCAN": [0.34, 0.2]}, "top_over_the_lowest_form_eV": {"r²SCAN": 0.47}}], "lowest_route_along_[-111]": {"hops_in_a_repeat": 13, "repeat_A": {"[-111]": 9.06, "the normal to [-111]": 7.84}, "highest_hop": 4, "migration_barrier_eV": {"r²SCAN": 0.47, "PBEsol": 0.45, "RPBE": 0.42}}, "lowest_route_along_the_normal_to_[-111]": {"hops_in_a_repeat": 13, "repeat_A": {"[-111]": 9.06, "the normal to [-111]": 7.84}, "highest_hop": 4, "migration_barrier_eV": {"r²SCAN": 0.47, "PBEsol": 0.45, "RPBE": 0.42}}}], "result": {"in the perfect crystal": {"migration_barrier_eV": {"r²SCAN": 0.36, "PBEsol": 0.42, "RPBE": 0.36}}, "along [-111]": {"migration_barrier_eV": {"r²SCAN": 0.47, "PBEsol": 0.45, "RPBE": 0.42}}, "along the normal to [-111]": {"migration_barrier_eV": {"r²SCAN": 0.47, "PBEsol": 0.45, "RPBE": 0.42}}, "segregation_energy_eV_negative_if_bound": {"r²SCAN": -1.0, "PBEsol": -0.94, "RPBE": -0.91}, "easiest_top_over_the_lowest_state_in_the_perfect_crystal_eV": {"r²SCAN": -0.53, "PBEsol": -0.49, "RPBE": -0.49}, "easiest_direction_less_the_perfect_crystal_eV": {"r²SCAN": 0.11, "PBEsol": 0.03, "RPBE": 0.06}, "agreement": "In r²SCAN and RPBE the migration barrier is higher along the interface. In PBEsol the difference is within 0.05 eV of zero. They span 0.08 eV, or 73% of the largest.", "with_the_segregation_energy_counted": {"about": "That difference plus the segregation energy is the change in the activation energy of the flux that this defect carries, while it's dilute and in equilibrium with the perfect crystal. A strongly bound one soon fills its sites, and then gains less. Another defect may carry more.", "easiest_direction_less_the_perfect_crystal_eV": {"r²SCAN": -0.89, "PBEsol": -0.91, "RPBE": -0.85}, "agreement": "The methods agree on the sign. In r²SCAN, PBEsol and RPBE that flux has a lower activation energy along the interface. They span 0.06 eV, or 7% of the largest."}, "log10_rates": {"about": "The common logarithm of (kT/h) exp(−E/kT), per second, with that migration barrier as E. The prefactor is assumed, and entropies and correlation are left out, so it may be off by a few powers of ten. It's for a defect that is already there.", "at_100_C": {"easiest direction": {"r²SCAN": 6.5, "PBEsol": 6.8, "RPBE": 7.2, "spread": 0.7}, "perfect crystal": {"r²SCAN": 8.0, "PBEsol": 7.2, "RPBE": 8.0, "spread": 0.8}}, "at_400_C": {"easiest direction": {"r²SCAN": 9.6, "PBEsol": 9.8, "RPBE": 10.0, "spread": 0.4}, "perfect crystal": {"r²SCAN": 10.5, "PBEsol": 10.0, "RPBE": 10.5, "spread": 0.5}}}}, "structures": {"of": "H as an interstitial, at the interface, relaxed in r²SCAN", "cell_A": [[11.2827, 3.9183, 0.0], [2.2264, 11.755, 0.0], [-0.1415, 0.4858, 22.0889]], "interface_at_z_A": 11.04, "symbols": "Mo Si Si Mo Si Si Mo Si Si Mo Si Si Mo Si Si Mo Si Si Mo Si Si Ru Ru Ru Ru Ru Ru Ru Ru Ru Ru Ru Ru Ru Ru Ru Ru Ru Ru Ru Mo Si Si Mo Si Si Mo Si Si Mo Si Si Mo Si Si Mo Si Si Mo Si Si Mo Si Si Mo Si Si Mo Si Si Mo Si Si Mo Si Si Mo Si Si Mo Si Si Mo Si Si Mo Si Si Mo Si Si Mo Si Si Mo Si Si Mo Si Si Mo Si Si Mo Si Si Mo Si Si Mo Si Si Mo Si Si Mo Si Si Mo Si Si Mo Si Si Mo Si Si Mo Si Si Mo Si Si Mo Si Si Mo Si Si Mo Si Si Mo Si Si Ru Ru Ru Ru Ru Ru Ru Ru Ru Ru Ru Ru Ru Ru Ru Ru Ru Ru Ru Ru Ru Ru Ru Ru Ru Ru Ru Ru Ru Ru Ru Ru Ru Ru Ru Ru Ru Ru Ru Ru Ru Ru Ru Ru Ru Ru Ru Ru Ru Ru Ru Ru Ru Ru Ru Ru Ru H", "lowest_form_A": [[2.5, 11.25, 20.72], [4.72, 12.71, 20.68], [0.22, 2.16, 20.59], [2.5, 3.48, 20.75], [4.75, 4.82, 20.56], [2.54, 6.05, 20.6], [7.04, 3.48, 20.78], [9.34, 4.8, 20.55], [7.06, 5.98, 20.79], [4.81, 7.43, 20.72], [7.12, 8.63, 20.69], [4.74, 10.0, 20.6], [9.29, 7.38, 20.77], [11.5, 8.68, 20.88], [9.27, 10.03, 20.61], [6.96, 11.34, 20.73], [9.26, 12.56, 20.56], [4.84, 2.19, 20.78], [11.53, 11.27, 20.73], [2.46, 8.65, 20.67], [11.45, 14.01, 20.78], [3.4, 9.28, 18.56], [11.99, 13.38, 18.61], [1.87, 7.05, 18.46], [3.05, 4.6, 18.41], [10.33, 11.2, 18.42], [11.6, 8.72, 18.48], [1.46, 2.29, 18.46], [7.72, 11.38, 18.33], [8.82, 8.96, 18.47], [10.04, 6.39, 18.44], [2.12, 11.88, 18.35], [6.13, 9.22, 18.63], [7.29, 6.72, 18.57], [8.41, 4.15, 18.4], [4.52, 6.76, 18.34], [5.79, 4.34, 18.43], [9.2, 13.72, 18.43], [4.15, 2.09, 18.53], [4.85, 11.59, 18.59], [3.78, 8.85, 0.87], [6.02, 10.17, 0.84], [3.75, 11.46, 0.85], [6.01, 12.78, 0.87], [6.07, 2.34, 0.9], [3.78, 3.64, 0.86], [10.54, 12.76, 0.88], [12.81, 14.08, 0.88], [8.31, 3.63, 0.87], [6.04, 4.95, 0.89], [8.31, 6.25, 0.88], [6.04, 7.56, 0.86], [10.57, 4.93, 0.89], [1.53, 2.33, 0.87], [10.52, 7.54, 0.92], [8.28, 8.87, 0.87], [10.55, 10.17, 0.86], [8.26, 11.47, 0.84], [1.54, 4.95, 0.88], [3.8, 6.26, 0.84], [1.51, 7.55, 0.86], [4.91, 6.9, 3.13], [7.17, 8.22, 3.12], [4.89, 9.51, 3.12], [7.15, 10.82, 3.13], [9.42, 12.13, 3.13], [7.13, 13.42, 3.14], [11.68, 10.82, 3.13], [2.66, 8.21, 3.12], [11.66, 13.42, 3.12], [7.18, 2.98, 3.14], [9.45, 4.29, 3.13], [7.16, 5.59, 3.13], [2.64, 10.82, 3.14], [4.9, 12.13, 3.13], [0.4, 1.66, 3.13], [9.42, 6.9, 3.14], [11.7, 8.22, 3.14], [9.41, 9.51, 3.13], [2.66, 2.98, 3.14], [4.92, 4.3, 3.14], [2.65, 5.59, 3.14], [6.04, 4.94, 5.39], [8.31, 6.25, 5.4], [6.02, 7.54, 5.38], [8.3, 8.86, 5.38], [10.56, 10.17, 5.39], [8.27, 11.47, 5.39], [1.53, 4.94, 5.39], [3.79, 6.25, 5.39], [1.51, 7.55, 5.39], [10.54, 12.78, 5.39], [12.81, 14.09, 5.39], [8.3, 3.63, 5.4], [3.78, 8.86, 5.39], [6.04, 10.18, 5.4], [3.76, 11.47, 5.4], [10.57, 4.94, 5.39], [1.55, 2.34, 5.41], [10.55, 7.54, 5.4], [6.02, 12.78, 5.39], [6.06, 2.34, 5.4], [3.77, 3.63, 5.41], [7.18, 3.0, 7.65], [9.46, 4.29, 7.68], [7.17, 5.59, 7.66], [9.44, 6.89, 7.65], [11.68, 8.2, 7.66], [9.41, 9.52, 7.63], [2.66, 2.99, 7.66], [4.92, 4.29, 7.67], [2.64, 5.58, 7.69], [11.68, 10.81, 7.64], [2.65, 8.21, 7.67], [11.65, 13.42, 7.63], [4.9, 6.89, 7.64], [7.2, 8.22, 7.6], [4.91, 9.51, 7.66], [2.66, 10.81, 7.66], [4.91, 12.14, 7.68], [0.41, 1.67, 7.68], [7.15, 10.83, 7.64], [9.41, 12.13, 7.66], [7.14, 13.44, 7.65], [10.54, 12.77, 9.83], [12.74, 14.06, 9.83], [8.32, 3.68, 10.06], [10.62, 4.9, 9.89], [1.55, 2.33, 10.02], [10.46, 7.62, 9.93], [6.03, 12.83, 9.89], [8.36, 13.99, 9.84], [3.83, 3.68, 9.96], [1.48, 4.9, 9.9], [3.75, 6.28, 10.02], [1.55, 7.5, 10.06], [6.05, 4.98, 9.88], [8.32, 6.2, 9.99], [6.06, 7.56, 9.72], [3.8, 8.85, 9.88], [6.07, 10.19, 10.02], [3.8, 11.37, 9.94], [8.3, 8.88, 9.82], [10.52, 10.27, 9.83], [8.24, 11.44, 10.05], [2.12, 10.24, 12.09], [10.58, 14.29, 12.19], [11.76, 11.9, 12.19], [1.74, 5.56, 12.28], [9.14, 12.11, 12.21], [10.27, 9.53, 12.04], [11.44, 7.03, 11.99], [6.37, 12.21, 12.28], [7.5, 9.91, 12.19], [8.77, 7.24, 12.14], [9.84, 4.85, 12.29], [4.8, 10.04, 12.16], [5.89, 7.5, 12.15], [7.22, 5.03, 12.2], [3.22, 7.72, 12.22], [4.4, 5.27, 12.16], [5.56, 2.86, 12.0], [2.87, 3.05, 12.06], [3.63, 12.49, 12.04], [3.37, 9.33, 14.28], [11.95, 13.46, 14.25], [1.82, 7.09, 14.34], [3.0, 4.55, 14.27], [10.38, 11.12, 14.24], [11.56, 8.69, 14.24], [1.48, 2.31, 14.25], [7.65, 11.38, 14.34], [8.83, 8.91, 14.28], [10.06, 6.46, 14.26], [2.18, 11.8, 14.25], [6.08, 9.12, 14.25], [7.29, 6.66, 14.25], [8.45, 4.14, 14.34], [4.55, 6.84, 14.26], [5.77, 4.37, 14.28], [9.14, 13.7, 14.25], [4.2, 2.1, 14.25], [4.89, 11.6, 14.28], [2.07, 10.22, 16.38], [10.64, 14.3, 16.37], [11.78, 11.88, 16.35], [1.7, 5.48, 16.38], [9.1, 12.1, 16.28], [10.26, 9.58, 16.38], [11.47, 7.13, 16.38], [6.31, 12.28, 16.38], [7.5, 9.78, 16.36], [8.72, 7.34, 16.35], [9.9, 4.87, 16.29], [4.79, 10.01, 16.37], [5.98, 7.55, 16.39], [7.17, 5.12, 16.39], [3.27, 7.77, 16.36], [4.45, 5.23, 16.28], [5.6, 2.78, 16.37], [2.9, 2.99, 16.35], [3.6, 12.48, 16.35], [7.44, 8.24, 11.52]], "top_of_the_easiest_route_A": [[2.5, 11.25, 20.72], [4.72, 12.71, 20.68], [0.22, 2.16, 20.59], [2.5, 3.48, 20.75], [4.75, 4.82, 20.56], [2.54, 6.05, 20.6], [7.04, 3.48, 20.78], [9.34, 4.8, 20.55], [7.06, 5.98, 20.79], [4.81, 7.43, 20.72], [7.12, 8.63, 20.69], [4.74, 10.0, 20.6], [9.29, 7.38, 20.77], [11.5, 8.68, 20.88], [9.27, 10.03, 20.61], [6.96, 11.34, 20.73], [9.26, 12.56, 20.56], [4.84, 2.19, 20.78], [11.53, 11.27, 20.73], [2.46, 8.65, 20.67], [11.45, 14.01, 20.78], [3.4, 9.28, 18.56], [11.99, 13.38, 18.61], [1.87, 7.05, 18.46], [3.05, 4.6, 18.41], [10.33, 11.2, 18.42], [11.6, 8.72, 18.48], [1.46, 2.29, 18.46], [7.72, 11.38, 18.33], [8.82, 8.96, 18.47], [10.04, 6.39, 18.44], [2.12, 11.88, 18.35], [6.13, 9.22, 18.63], [7.29, 6.72, 18.57], [8.41, 4.15, 18.4], [4.52, 6.76, 18.34], [5.79, 4.34, 18.43], [9.2, 13.72, 18.43], [4.15, 2.09, 18.53], [4.85, 11.59, 18.59], [3.78, 8.85, 0.87], [6.02, 10.17, 0.84], [3.75, 11.46, 0.85], [6.0, 12.78, 0.87], [6.06, 2.34, 0.9], [3.78, 3.64, 0.86], [10.53, 12.76, 0.88], [12.81, 14.08, 0.88], [8.31, 3.63, 0.87], [6.03, 4.95, 0.89], [8.31, 6.25, 0.88], [6.03, 7.56, 0.86], [10.56, 4.93, 0.89], [1.52, 2.33, 0.87], [10.52, 7.54, 0.92], [8.28, 8.87, 0.87], [10.54, 10.17, 0.86], [8.26, 11.47, 0.84], [1.53, 4.95, 0.88], [3.79, 6.26, 0.84], [1.51, 7.55, 0.86], [4.9, 6.9, 3.14], [7.17, 8.22, 3.12], [4.88, 9.51, 3.12], [7.15, 10.82, 3.13], [9.41, 12.13, 3.13], [7.13, 13.42, 3.13], [11.67, 10.82, 3.14], [2.66, 8.21, 3.12], [11.65, 13.42, 3.12], [7.17, 2.98, 3.14], [9.44, 4.29, 3.13], [7.15, 5.59, 3.13], [2.64, 10.82, 3.14], [4.89, 12.13, 3.13], [0.39, 1.66, 3.13], [9.42, 6.9, 3.14], [11.69, 8.22, 3.14], [9.4, 9.51, 3.13], [2.65, 2.98, 3.14], [4.92, 4.3, 3.14], [2.64, 5.59, 3.14], [6.04, 4.94, 5.39], [8.3, 6.25, 5.4], [6.01, 7.55, 5.39], [8.28, 8.86, 5.38], [10.55, 10.17, 5.4], [8.26, 11.47, 5.39], [1.52, 4.94, 5.39], [3.78, 6.25, 5.39], [1.5, 7.55, 5.39], [10.53, 12.78, 5.39], [12.8, 14.09, 5.39], [8.29, 3.63, 5.39], [3.77, 8.86, 5.39], [6.03, 10.18, 5.4], [3.75, 11.46, 5.39], [10.56, 4.94, 5.39], [1.54, 2.34, 5.4], [10.54, 7.54, 5.4], [6.01, 12.78, 5.39], [6.06, 2.34, 5.4], [3.76, 3.63, 5.4], [7.17, 3.0, 7.65], [9.45, 4.29, 7.67], [7.16, 5.59, 7.67], [9.43, 6.89, 7.65], [11.67, 8.2, 7.66], [9.39, 9.51, 7.65], [2.64, 2.99, 7.66], [4.91, 4.3, 7.66], [2.62, 5.58, 7.69], [11.67, 10.81, 7.64], [2.64, 8.21, 7.67], [11.64, 13.42, 7.63], [4.89, 6.89, 7.65], [7.18, 8.22, 7.61], [4.9, 9.51, 7.66], [2.64, 10.81, 7.65], [4.89, 12.13, 7.68], [0.4, 1.67, 7.68], [7.14, 10.82, 7.64], [9.4, 12.12, 7.66], [7.11, 13.43, 7.62], [10.52, 12.76, 9.83], [12.73, 14.05, 9.84], [8.36, 3.7, 10.0], [10.61, 4.91, 9.88], [1.54, 2.33, 10.01], [10.44, 7.62, 9.92], [6.0, 12.83, 9.89], [8.28, 13.96, 9.76], [3.81, 3.69, 9.96], [1.47, 4.9, 9.9], [3.74, 6.28, 10.02], [1.53, 7.5, 10.06], [6.03, 4.98, 9.88], [8.3, 6.22, 10.02], [6.07, 7.56, 9.74], [3.78, 8.85, 9.88], [6.06, 10.17, 10.03], [3.79, 11.37, 9.94], [8.27, 8.87, 9.85], [10.5, 10.27, 9.84], [8.22, 11.44, 10.08], [2.13, 10.24, 12.1], [10.68, 14.3, 12.19], [11.77, 11.9, 12.19], [1.75, 5.57, 12.28], [9.15, 12.09, 12.22], [10.26, 9.54, 12.06], [11.42, 7.03, 11.98], [6.38, 12.2, 12.27], [7.52, 9.86, 12.18], [8.73, 7.29, 12.15], [9.85, 4.87, 12.29], [4.82, 10.03, 12.17], [5.95, 7.53, 12.14], [7.23, 5.06, 12.2], [3.23, 7.73, 12.22], [4.4, 5.3, 12.16], [5.48, 2.87, 11.96], [2.84, 3.07, 12.06], [3.64, 12.5, 12.03], [3.38, 9.34, 14.28], [11.97, 13.45, 14.28], [1.83, 7.09, 14.35], [3.0, 4.56, 14.27], [10.39, 11.12, 14.24], [11.57, 8.7, 14.24], [1.48, 2.32, 14.25], [7.66, 11.38, 14.33], [8.84, 8.91, 14.27], [10.05, 6.48, 14.26], [2.19, 11.8, 14.25], [6.09, 9.12, 14.25], [7.3, 6.67, 14.25], [8.46, 4.15, 14.34], [4.57, 6.85, 14.25], [5.78, 4.36, 14.27], [9.15, 13.7, 14.26], [4.2, 2.1, 14.24], [4.9, 11.6, 14.27], [2.08, 10.23, 16.38], [10.65, 14.3, 16.38], [11.78, 11.87, 16.35], [1.71, 5.48, 16.38], [9.1, 12.1, 16.28], [10.26, 9.58, 16.38], [11.47, 7.13, 16.38], [6.32, 12.28, 16.38], [7.51, 9.78, 16.36], [8.72, 7.34, 16.36], [9.9, 4.87, 16.29], [4.8, 10.01, 16.37], [5.99, 7.55, 16.39], [7.17, 5.12, 16.39], [3.27, 7.77, 16.36], [4.45, 5.23, 16.28], [5.6, 2.78, 16.37], [2.9, 2.99, 16.34], [3.6, 12.48, 16.35], [9.24, 14.58, 11.33]]}, "run_times": ["search for forms and paths on the learned potential PET-MAD (203 atoms): 3,238 s on 16 vCPUs (Intel Xeon).", "r²SCAN relaxations of forms, paths and saddles in the DFT code, 18 runs (203 atoms): 25 to 98 s each on one H100.", "force constants on the learned potential PET-MAD, from which DFT's optimiser starts, 12 runs (203 atoms): 62 to 217 s each on 8 vCPUs (AMD EPYC, Intel Xeon).", "search for forms and paths on the learned potential PET-MAD, 17 runs (82 to 203 atoms): 3 to 823 s each on 8 vCPUs (AMD EPYC, Intel Xeon).", "r²SCAN single point, with a search for lower electronic states, in the DFT code, 16 runs (202 to 433 atoms): 51 to 74 s each on one H100.", "PBEsol stresses of the perfect crystal, for its lattice, in the DFT code (3 atoms): 20 s on 16 vCPUs (AMD EPYC).", "PBEsol single point, with a search for lower electronic states, in the DFT code, 6 runs (202 to 433 atoms): 26 to 40 s each on one H100.", "RPBE stresses of the perfect crystal, for its lattice, in the DFT code (3 atoms): 19 s on 16 vCPUs (AMD EPYC).", "RPBE single point, with a search for lower electronic states, in the DFT code, 6 runs (202 to 433 atoms): 25 to 40 s each on one H100.", "r²SCAN relaxations of forms, paths and saddles in the DFT code, 8 runs (82 atoms): 152 to 846 s each on 8 vCPUs (AMD EPYC, Intel Xeon).", "r²SCAN single point, with a search for lower electronic states, in the DFT code, 4 runs (81 to 82 atoms): 311 to 457 s each on 8 vCPUs (AMD EPYC, AMD EPYC 9755, Intel Xeon).", "PBEsol single point, with a search for lower electronic states, in the DFT code, 4 runs (81 to 82 atoms): 178 to 336 s each on 8 vCPUs (AMD EPYC, AMD EPYC 9755, Intel Xeon).", "RPBE single point, with a search for lower electronic states, in the DFT code, 4 runs (81 to 82 atoms): 181 to 204 s each on 8 vCPUs (AMD EPYC, Intel Xeon).", "r²SCAN relaxation (82 atoms): 78 s on 8 vCPUs (AMD EPYC).", "rev-vdW-DF2 stresses of the perfect crystal, for its lattice, in the DFT code (3 atoms): 36 s on 16 vCPUs (Intel Xeon).", "rev-vdW-DF2 single point, with a search for lower electronic states, in the DFT code, 2 runs (81 to 82 atoms): 142 to 155 s each on 8 vCPUs (AMD EPYC).", "r²SCAN relaxation (433 atoms): 17 s on one H100.", "rev-vdW-DF2 single point, with a search for lower electronic states, in the DFT code, 2 runs (432 to 433 atoms): 31 to 55 s each on one H100."]}